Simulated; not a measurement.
{"formula": "Mn2MoSe4", "space_group": "P1", "property": "band gap", "method": {"name": "HSE06, without phonons or spin–orbit coupling", "program": "dft", "known_error": "In our tests on 44 magnetic insulators of 3d metals, HSE06 missed the measured gap, mostly an edge of absorption, by 0.7 eV on average, and was usually too wide."}, "notes": ["Whether the gap is direct is judged in the zone of the magnetic cell, which is twice as large as the crystal's primitive cell and folds its bands.", "The remaining notes are on the crystal's structure and ground state.", "Without a U, r²SCAN can turn an insulating sulfide or selenide with moments into a metal, as r²SCAN did GaV₄S₈ in our tests, though most such metals had no gap in HSE06 either.", "r²SCAN can give a metal moments that are too large, or that the real one lacks, and can choose the wrong order."], "caution": "Some of these results are doubtful; see the notes after them.", "structure": {"cell": {"a": 6.675, "b": 6.766, "c": 6.888, "alpha": 93.01, "beta": 93.03, "gamma": 92.7}, "sites": [["Mn", "1a", 0, 0, 0], ["Mn", "1a", 0.0477, 0.4019, 0.234], ["Mn", "1a", 0.2521, 0.0463, 0.3801], ["Mn", "1a", 0.9003, 0.1909, 0.5758], ["Mo", "1a", 0.6892, 0.1479, 0.2057], ["Mo", "1a", 0.8738, 0.8307, 0.3326], ["Se", "1a", 0.0825, 0.8837, 0.6508], ["Se", "1a", 0.1906, 0.7424, 0.1581], ["Se", "1a", 0.2212, 0.3732, 0.5507], ["Se", "1a", 0.3186, 0.2178, 0.0705], ["Se", "1a", 0.5927, 0.9778, 0.5221], ["Se", "1a", 0.6797, 0.816, 0.0087], ["Se", "1a", 0.7355, 0.4733, 0.4137], ["Se", "1a", 0.84, 0.3189, 0.9257]], "relaxed_in": "r²SCAN", "starting_structure": "a guess, made by putting other elements into another crystal's structure, and relaxing or resizing it with learned potentials"}, "values": {"band_gap_eV": 0.14, "gap_type": "indirect", "least_direct_gap_eV": 0.26}, "ground_state": {"method": "r²SCAN", "program": "dft", "energy_above_hull_meV_per_atom": 239, "band_gap_eV": 0.0, "magnetic_order": "antiferromagnetic"}, "notes_on_the_results": {"notes": ["HSE06 can hold up moments and open a false gap in a compound of a 4d or 5d metal that is really a metal, as many ruthenates and molybdates are.", "The remaining notes are on the crystal's structure and ground state.", "Against the structure on which the magnetic orders were first compared, the lowest one's relaxation strains the crystal by up to 1.2% and shifts atoms by up to 0.07 Å."]}, "run_times": {"this_property": ["HSE06 single point with band energies, 3 runs (28 atoms, 18 k-points, spin-polarised): from 3.0 min (bands at 7 k-points) to 4.9 min (bands at 10 k-points) on 32 vCPUs (AMD EPYC), summing to 12 min.", "PBEsol+U single point, 2 runs (28 atoms, 9 k-points, spin-polarised): 29 to 41 s each on 4 vCPUs (AMD EPYC).", "PBEsol+U search for the lowest filling of the orbitals (28 atoms, 9 k-points, spin-polarised, light settings): 4.0 min on 16 vCPUs (AMD EPYC).", "PBEsol+U single point, 3 runs (28 atoms, 9 k-points, spin-polarised): 1.9 to 2.4 min each on 4 vCPUs (AMD EPYC), summing to 6.4 min.", "Together these used 7.9 vCPU-hours."]}}